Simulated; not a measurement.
{"material": "P4/mmm BaNb₇O₉(001) on F-43m ScPdSb(100)", "family": "metals on semiconductors and insulators", "design": {"substrate": "ScPdSb", "film": "BaNb7O9", "fit": 1}, "method": "One abrupt interface between two stoichiometric slabs in vacuum, at 0 K, with the film strained to the substrate. Indices are on the axes of each space group's standard setting. Each crystal was relaxed beforehand in r²SCAN+rVV10 in VASP. The learned potential PET-MAD ranked its faces and endings, and with D3 chose the arrangement, and but for magnetic metals and some other magnets set the film's thinning and inner displacements and each slab's far face, which DFT holds as they are. r²SCAN+rVV10 in our DFT code (PAW, 480 eV, dipole correction) relaxed up to 6 Å on each side of the interface, and the same atoms of each slab alone, for up to three pairs of endings. The values are those of the pair with the highest work of separation less the cost of its two cuts, which is the potential's less what the bare slabs gain in DFT. Band edges are those of the unstrained bulk crystals in HSE06, plus any spin–orbit shift from r²SCAN in VASP, lined up by the atoms' potentials in each slab's middle, and followed to the interface along any field there.", "check_against_measurements": {"summary": "The barriers were compared with published measurements on 249 pairs, whatever face was measured and with a pair's two barriers related by its measured gap, and were 0.45 eV off for electrons and 0.53 for holes (root mean square), with the largest misses on wide gaps. Their differences between two substrates under one metal beat predicting none, though for electrons only narrowly without the gaps of over 5 eV, but those between two metals on one substrate didn't: they were 0.44 eV off against 0.38, though 70% of those measured at 0.2 eV or more had the right sign. The works were compared with those of 62 pairs, mostly from liquid drops on ceramics or glass and then raised by 28% (the median by which the solid metals' calculated surface energies exceed their liquids' measured surface tensions), and were 0.76 J/m² too high on average, most of all on nitrides, SiC and diamond, and their differences were worse than predicting none (1.04 against 0.54 J/m²). The dipole is unchecked. Where two metals' barriers were calculated to differ by 0.65 eV or more, the measured difference was typically a third of that, so a ranking of metals is the calculation's, and may not hold in real contacts. The 25 electron barriers that were calculated at 0.6 eV or less, with 1.5 eV or more for holes, were 0.5 eV too low on average. About a fifth of the library was added after this comparison: most of its magnets, ordered alloys and semimetals, every crystal of over 24 atoms, and those with Pr, Nd or a noble gas. Eleven electron barriers with those metals, seven of them Cr's, were then 0.77 eV off, or 0.43 without Cr on BN, which was 2.2 eV too low. Three more were stopped unfinished.", "properties": {"electron barrier": {"bar": "missed, with an error in a change of substrate of 0.63 eV, against a bar of 0.40 and 1.31 for predicting no change", "least_change_taken_as_resolved": "0.65 eV"}, "hole barrier": {"bar": "missed, with an error in a change of substrate of 0.80 eV, against a bar of 0.40 and 1.71 for predicting no change", "least_change_taken_as_resolved": "0.8 eV"}}, "failed": {"a barrier's change between two metals on one substrate": "an error of 0.44 eV, against a bar of 0.40 and 0.38 for predicting no change", "work of separation": "an error in a change of 1.04 J/m², against a bar of 0.45 and 0.54 for predicting no change"}}, "known_limit": "Against measurements of liquid metals on crystals with a gap, this method's works of separation did worse than predicting no change. They are those of ideal, clean faces, and can be many times the measured ones, above all on diamond, SiC and nitrides. Our DFT code often warns that a k-mesh, which is shifted off Γ, lacks the crystal's symmetry. For 107 bulk crystals with that warning, the HSE06 gaps were within 0.1 eV of VASP's. Its effect on the slabs is untested.", "warnings": ["Nothing tests how far the two crystals would react in time, or whether this interface could be grown. Other faces, endings or oxygen contents can give very different values."], "caution": "Some of these results are doubtful; see the notes after them.", "substrate": {"formula": "ScPdSb", "space_group": "F-43m", "lattice_lengths_A": [6.328, 6.328, 6.328], "face": "(100)", "cells_in_the_ending": 2, "outer_planes_before_relaxing": "Pd, Sc₂Sb₂ at 1.6 Å", "on_the_relaxed_bare_face": "each element's outermost atom lies at a depth of 0.0 Å for Pd, 1.1 Å for Sb and 1.3 Å for Sc", "hse06_gap_eV": 0.4, "r2scan_rvv10_gap_without_spin_orbit_coupling_eV": 0.33, "spin_orbit_coupling_included": true, "bare_ionisation_energy_eV": 3.82, "bare_electron_affinity_eV": 3.42}, "film": {"formula": "BaNb7O9", "space_group": "P4/mmm", "lattice_lengths_A": [4.191, 4.191, 12.408], "face": "(001)", "cells_in_the_ending": 1, "outer_planes_before_relaxing": "NbO₂, Nb₂O at 2.1 Å", "on_the_relaxed_bare_face": "each element's outermost atom lies at a depth of 0.0 Å for O, 0.1 Å for Nb and 10.6 Å for Ba", "note": "The lattice lengths are the unstrained crystal's, and the bare levels the strained film's.", "bare_work_function_eV": 2.78}, "fit": "5 cells of BaNb₇O₉(001) on 4 of ScPdSb(100), with [2-10] along [01-1], in 80.1 Å² and 169 atoms; the film is strained by −4.5% and −4.5% in the plane and +2.9% along its normal", "values": {"electron_barrier_eV": 0.36, "hole_barrier_eV": 0.04, "work_of_separation_J_per_m2": 0.95, "shortest_distance_across_A": 2.22, "interface_dipole_eV": -1.0}, "standard_errors": {}, "definitions": {"electron_barrier_eV": "The substrate's conduction edge less the Fermi level.", "hole_barrier_eV": "The Fermi level less the substrate's valence edge.", "work_of_separation_J_per_m2": "The energy to part the interface into two relaxed slabs, with the film still strained.", "shortest_distance_across_A": "The shortest distance between an atom of the substrate and one of the film.", "interface_dipole_eV": "How far joining raises the film's levels against the substrate's, from where a common vacuum level puts them."}, "search": ["the learned potential PET-MAD, with D3's dispersion, relaxed 32 placings of 2 pairs of endings, and has a work of separation of 1.02 J/m² for this one", "ScPdSb(100) is made neutral by a partly filled outer plane, and ends, before relaxing and in 2 cells of its face, in Pd, Sc₂Sb₂ at 1.6 Å", "BaNb₇O₉ ends, before relaxing and in one cell of its face, in NbO₂, Nb₂O at 2.1 Å"], "other_endings": ["in the same DFT with BaNb₇O₉ ending in BaO, NbO₂ at 2.0 Å, which ranks 0.17 J/m² behind: electron barrier 0.25 eV, hole barrier 0.15 eV, dipole −2.08 eV and work of separation 0.80 J/m², with a bare work function of 1.59 eV for BaNb₇O₉ and O–Pd nearest across (its joined cell's furthest atom, of Pd, moved 0.71 Å)"], "bonding": "shortest distance across 2.22 Å (O–Pd, the film's atom first); contacts within 1.17 times their covalent radii and 0.7 Å of both atoms' shortest: O–Pd 2.5 per nm² at 2.22–2.23 Å, Nb–Sb 2.5 per nm² at 3.45 Å, Nb–Sc 2.5 per nm² at 3.59 Å", "structure": {"cell_A": [[0.0, 8.949, 0.0], [-8.949, 0.0, 0.0], [0.0, 0.0, 48.0]], "symbols": "Pd Sc Sb Sc Sb Pd Pd Sc Sb Sc Sb Pd Pd Sc Sb Sc Sb Pd Pd Sc Sb Sc Sb Pd Pd Sc Sb Sc Sb Pd Pd Sc Sb Sc Sb Pd Pd Sc Sb Sc Sb Pd Pd Sc Sb Sc Sb Pd Pd Sc Sb Sc Sb Pd Pd Sc Sb Sc Sb Pd Pd Sc Sb Sc Sb Pd Pd Sc Sb Sc Sb Pd Pd Sc Sb Sc Sb Pd Pd Sc Sb Sc Sb Pd Ba O O O Nb Nb Nb O Nb O O O Nb Nb Nb O O Ba O O O Nb Nb Nb O Nb O O O Nb Nb Nb O O Ba O O O Nb Nb Nb O Nb O O O Nb Nb Nb O O Ba O O O Nb Nb Nb O Nb O O O Nb Nb Nb O O Ba O O O Nb Nb Nb O Nb O O O Nb Nb Nb O O", "substrate_atoms": 84, "positions_from_the_learned_potential_A": [[-2.23, 4.47, 6.95], [-4.55, 4.48, 8.22], [-2.24, 2.1, 8.07], [-8.88, 4.47, 8.22], [-6.71, 2.37, 8.07], [-0.0, 6.71, 9.75], [-8.95, 2.24, 9.75], [-2.24, 6.72, 11.29], [-0.0, 4.47, 11.32], [-2.24, 2.23, 11.29], [-8.95, 8.95, 11.32], [-2.24, 4.47, 12.88], [-6.71, 4.47, 12.88], [-0.0, 0.0, 14.46], [-2.24, 2.24, 14.46], [0.0, 4.47, 14.46], [-6.71, 2.24, 14.46], [-0.0, 6.71, 16.04], [0.0, 2.24, 16.04], [-2.24, 6.71, 17.62], [-8.95, 4.47, 17.62], [-2.24, 2.24, 17.62], [-4.47, 4.47, 17.62], [-2.24, 4.47, 19.2], [-6.71, 4.47, 19.2], [-0.0, 0.0, 20.78], [-2.24, 2.24, 20.78], [0.0, 4.47, 20.78], [-6.71, 2.24, 20.78], [-8.95, 6.71, 22.37], [-8.95, 2.24, 22.37], [-6.71, 2.25, 23.94], [-0.01, 4.47, 23.92], [-6.72, 6.73, 23.95], [-8.95, 0.0, 23.92], [-2.23, 4.46, 25.5], [-6.72, 4.5, 25.48], [-0.01, 8.86, 27.03], [-2.34, 2.2, 27.13], [-8.94, 4.57, 27.02], [-2.13, 6.69, 27.14], [-8.94, 2.25, 28.28], [-6.71, 8.94, 6.95], [-0.07, 0.0, 8.22], [-6.71, 6.57, 8.07], [-4.4, 8.95, 8.22], [-2.24, 6.84, 8.07], [-4.47, 2.24, 9.75], [-4.47, 6.71, 9.75], [-6.71, 2.24, 11.29], [-4.48, 8.95, 11.32], [-6.71, 6.71, 11.29], [-4.47, 4.47, 11.32], [-6.71, 0.0, 12.88], [-2.24, 0.0, 12.88], [-4.47, 4.47, 14.46], [-6.71, 6.71, 14.46], [-4.47, 0.0, 14.46], [-2.24, 6.71, 14.46], [-4.47, 2.24, 16.04], [-4.47, 6.71, 16.04], [-6.71, 2.24, 17.62], [-4.47, 0.0, 17.62], [-6.71, 6.71, 17.62], [-8.95, 0.0, 17.62], [-6.71, 0.0, 19.2], [-2.24, 0.0, 19.2], [-4.47, 4.47, 20.78], [-6.71, 6.71, 20.78], [-4.47, 0.0, 20.78], [-2.24, 6.71, 20.78], [-4.47, 2.24, 22.37], [-4.47, 6.71, 22.37], [-2.23, 6.7, 23.95], [-4.48, 8.94, 23.93], [-2.24, 2.23, 23.94], [-4.47, 4.48, 23.93], [-6.72, 0.02, 25.5], [-2.23, 8.93, 25.49], [-4.49, 4.38, 27.02], [-6.82, 6.74, 27.14], [-4.46, 0.1, 27.01], [-6.61, 2.27, 27.12], [-4.48, 6.72, 28.28], [-2.67, 7.61, 41.0], [-8.94, 6.71, 41.05], [-0.88, 8.5, 39.0], [-1.78, 5.82, 39.0], [-8.94, 6.71, 38.92], [-0.88, 8.49, 36.86], [-1.77, 5.81, 36.86], [-2.67, 7.6, 36.77], [-8.94, 6.71, 34.74], [-0.88, 8.5, 34.67], [-1.78, 5.81, 34.69], [-2.67, 7.61, 32.72], [-0.89, 8.51, 32.4], [-1.74, 5.83, 32.46], [-8.94, 6.71, 30.4], [-0.87, 8.52, 30.31], [-1.77, 5.8, 30.41], [-8.04, 0.45, 41.0], [-5.36, 8.5, 41.05], [-6.25, 1.34, 39.0], [-7.15, 7.61, 39.0], [-5.36, 8.5, 38.92], [-6.25, 1.33, 36.86], [-7.14, 7.6, 36.86], [-8.04, 0.44, 36.77], [-5.36, 8.5, 34.74], [-6.26, 1.34, 34.7], [-7.15, 7.61, 34.69], [-8.05, 0.44, 32.71], [-6.26, 1.34, 32.48], [-7.18, 7.59, 32.47], [-5.39, 8.5, 30.48], [-6.26, 1.33, 30.42], [-7.16, 7.62, 30.42], [-0.88, 4.03, 41.0], [-7.15, 3.13, 41.05], [-8.04, 4.92, 39.0], [-8.94, 2.24, 39.0], [-7.15, 3.13, 38.92], [-8.04, 4.91, 36.86], [-8.93, 2.23, 36.86], [-0.88, 4.02, 36.77], [-7.15, 3.14, 34.72], [-8.05, 4.92, 34.67], [-8.94, 2.23, 34.69], [-0.88, 4.03, 32.71], [-8.03, 4.9, 32.4], [-8.93, 2.24, 32.48], [-7.1, 3.12, 30.39], [-8.05, 4.9, 30.32], [-8.94, 2.23, 30.45], [-6.25, 5.82, 41.0], [-3.57, 4.92, 41.05], [-4.46, 6.71, 39.0], [-5.36, 4.03, 39.0], [-3.57, 4.92, 38.92], [-4.46, 6.7, 36.86], [-5.35, 4.02, 36.86], [-6.25, 5.81, 36.77], [-3.57, 4.91, 34.75], [-4.47, 6.71, 34.7], [-5.36, 4.02, 34.69], [-6.26, 5.81, 32.72], [-4.46, 6.7, 32.52], [-5.35, 4.02, 32.45], [-3.54, 4.93, 30.48], [-4.47, 6.71, 30.47], [-5.33, 4.02, 30.36], [-4.46, 2.24, 41.0], [-1.78, 1.34, 41.05], [-2.67, 3.13, 39.0], [-3.57, 0.45, 39.0], [-1.78, 1.34, 38.92], [-2.67, 3.12, 36.86], [-3.56, 0.44, 36.86], [-4.46, 2.23, 36.77], [-1.78, 1.33, 34.73], [-2.67, 3.13, 34.7], [-3.57, 0.45, 34.69], [-4.46, 2.23, 32.72], [-2.66, 3.11, 32.48], [-3.57, 0.44, 32.45], [-1.83, 1.35, 30.39], [-2.67, 3.15, 30.42], [-3.6, 0.46, 30.36]], "relaxed_positions_A": [[-2.23, 4.47, 6.95], [-4.55, 4.48, 8.22], [-2.24, 2.1, 8.07], [-8.88, 4.47, 8.22], [-6.71, 2.37, 8.07], [-0.0, 6.71, 9.75], [-8.95, 2.24, 9.75], [-2.24, 6.72, 11.29], [-0.0, 4.47, 11.32], [-2.24, 2.23, 11.29], [-8.95, 8.95, 11.32], [-2.24, 4.47, 12.88], [-6.71, 4.47, 12.88], [0.0, 0.0, 14.46], [-2.24, 2.24, 14.46], [0.0, 4.47, 14.46], [-6.71, 2.24, 14.46], [0.0, 6.71, 16.04], [0.0, 2.24, 16.04], [-2.24, 6.71, 17.62], [-8.95, 4.47, 17.62], [-2.24, 2.24, 17.62], [-4.47, 4.47, 17.62], [-2.24, 4.47, 19.2], [-6.71, 4.47, 19.2], [0.0, 0.0, 20.78], [-2.24, 2.24, 20.78], [0.0, 4.47, 20.78], [-6.71, 2.24, 20.78], [-8.95, 6.71, 22.37], [-8.95, 2.24, 22.37], [-6.71, 2.24, 23.95], [0.0, 4.47, 23.93], [-6.72, 6.72, 23.95], [-8.95, 0.0, 23.93], [-2.22, 4.46, 25.5], [-6.71, 4.49, 25.48], [-0.02, 8.85, 27.06], [-2.35, 2.21, 27.14], [-8.93, 4.58, 27.06], [-2.13, 6.69, 27.15], [-8.95, 2.24, 28.29], [-6.71, 8.94, 6.95], [-0.07, 0.0, 8.22], [-6.71, 6.57, 8.07], [-4.4, 8.95, 8.22], [-2.24, 6.84, 8.07], [-4.47, 2.24, 9.75], [-4.47, 6.71, 9.75], [-6.71, 2.24, 11.29], [-4.48, 8.95, 11.32], [-6.71, 6.71, 11.29], [-4.47, 4.47, 11.32], [-6.71, 0.0, 12.88], [-2.24, 0.0, 12.88], [-4.47, 4.47, 14.46], [-6.71, 6.71, 14.46], [-4.47, 0.0, 14.46], [-2.24, 6.71, 14.46], [-4.47, 2.24, 16.04], [-4.47, 6.71, 16.04], [-6.71, 2.24, 17.62], [-4.47, 0.0, 17.62], [-6.71, 6.71, 17.62], [-8.95, 0.0, 17.62], [-6.71, 0.0, 19.2], [-2.24, 0.0, 19.2], [-4.47, 4.47, 20.78], [-6.71, 6.71, 20.78], [-4.47, 0.0, 20.78], [-2.24, 6.71, 20.78], [-4.47, 2.24, 22.37], [-4.47, 6.71, 22.37], [-2.23, 6.7, 23.95], [-4.48, 8.95, 23.94], [-2.24, 2.23, 23.94], [-4.47, 4.48, 23.94], [-6.73, 0.01, 25.5], [-2.23, 8.94, 25.48], [-4.48, 4.38, 27.05], [-6.82, 6.73, 27.15], [-4.47, 0.09, 27.05], [-6.6, 2.27, 27.14], [-4.47, 6.71, 28.3], [-2.68, 7.61, 41.04], [-8.95, 6.71, 41.08], [-0.89, 8.5, 39.04], [-1.79, 5.82, 39.04], [-8.94, 6.71, 38.96], [-0.89, 8.5, 36.9], [-1.78, 5.82, 36.9], [-2.68, 7.61, 36.8], [-8.94, 6.71, 34.72], [-0.89, 8.5, 34.72], [-1.78, 5.81, 34.73], [-2.67, 7.61, 32.73], [-0.89, 8.5, 32.47], [-1.77, 5.82, 32.52], [-8.94, 6.71, 30.43], [-0.87, 8.52, 30.38], [-1.78, 5.81, 30.46], [-8.04, 0.45, 41.04], [-5.37, 8.5, 41.08], [-6.26, 1.34, 39.04], [-7.15, 7.61, 39.04], [-5.36, 8.5, 38.96], [-6.26, 1.34, 36.9], [-7.15, 7.61, 36.9], [-8.05, 0.45, 36.8], [-5.36, 8.5, 34.73], [-6.26, 1.34, 34.74], [-7.15, 7.6, 34.73], [-8.05, 0.44, 32.74], [-6.26, 1.35, 32.53], [-7.16, 7.6, 32.52], [-5.38, 8.5, 30.47], [-6.28, 1.32, 30.46], [-7.15, 7.61, 30.46], [-0.89, 4.03, 41.04], [-7.16, 3.14, 41.08], [-8.05, 4.92, 39.04], [-8.94, 2.24, 39.04], [-7.15, 3.14, 38.96], [-8.05, 4.92, 36.9], [-8.94, 2.24, 36.9], [-0.89, 4.03, 36.8], [-7.15, 3.13, 34.72], [-8.04, 4.92, 34.72], [-8.94, 2.23, 34.74], [-0.88, 4.03, 32.74], [-8.04, 4.92, 32.47], [-8.94, 2.24, 32.55], [-7.11, 3.12, 30.44], [-8.06, 4.9, 30.39], [-8.94, 2.23, 30.51], [-6.26, 5.82, 41.04], [-3.58, 4.92, 41.08], [-4.47, 6.71, 39.04], [-5.36, 4.03, 39.04], [-3.57, 4.92, 38.96], [-4.47, 6.71, 36.9], [-5.36, 4.03, 36.9], [-6.26, 5.82, 36.8], [-3.57, 4.92, 34.74], [-4.47, 6.71, 34.75], [-5.36, 4.03, 34.73], [-6.26, 5.81, 32.73], [-4.47, 6.71, 32.57], [-5.36, 4.03, 32.52], [-3.55, 4.92, 30.47], [-4.47, 6.71, 30.53], [-5.34, 4.02, 30.42], [-4.47, 2.24, 41.04], [-1.79, 1.35, 41.08], [-2.68, 3.13, 39.04], [-3.57, 0.45, 39.04], [-1.78, 1.35, 38.96], [-2.68, 3.13, 36.9], [-3.57, 0.45, 36.9], [-4.47, 2.24, 36.8], [-1.78, 1.34, 34.73], [-2.67, 3.13, 34.74], [-3.57, 0.44, 34.73], [-4.47, 2.24, 32.73], [-2.67, 3.12, 32.53], [-3.57, 0.44, 32.52], [-1.82, 1.35, 30.44], [-2.66, 3.15, 30.46], [-3.59, 0.45, 30.42]], "largest_force_eV_per_A": 0.044}, "notes_on_the_results": {"warnings": ["ScPdSb's bare levels, and so the dipole, are those of its partly filled plane, and may be far from a real surface's. So may the line-up, where the crystals hardly bond."]}, "run_times": ["structure search with the learned potential PET-MAD and D3 (169 atoms): 249 s on 16 vCPUs (AMD EPYC).", "r²SCAN+rVV10 potentials and edges of a bulk crystal in our DFT code (3 atoms): 10 s on 16 vCPUs (Intel Xeon).", "HSE06 band edges of a bulk crystal in our DFT code (3 atoms): 9 s on 16 vCPUs (AMD EPYC).", "r²SCAN+rVV10 relaxation of a slab in our DFT code, 4 runs (85 to 169 atoms): 182 to 5,354 s each on 16 vCPUs (Intel Xeon).", "r²SCAN+rVV10 single point of a slab in our DFT code (169 atoms): 1,079 s on 60 vCPUs (AMD EPYC).", "r²SCAN+rVV10 relaxation of a slab in our DFT code, 2 runs (84 to 169 atoms): 95 to 847 s each on 16 vCPUs (Intel Xeon).", "r²SCAN+rVV10 single point of a slab in our DFT code (84 atoms): 178 s on 16 vCPUs (Intel Xeon).", "r²SCAN+rVV10 single point of a slab in our DFT code, 2 runs (85 atoms): 290 to 293 s each on 16 vCPUs (Intel Xeon).", "r²SCAN+rVV10 single point of a slab in our DFT code (169 atoms): 246 s on 60 vCPUs (AMD EPYC)."]}